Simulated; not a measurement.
{"formula": "TlYSiS4", "space_group": "P2_12_12_1", "property": "Bader charges", "method": {"name": "r²SCAN+rVV10, with Bader's analysis of the density", "program": "our DFT code", "known_error": "In our tests on over 100 crystals, our DFT code's and VASP's mean charges of an element differed by 0.01 e in the median, and by about 0.3 e at most, in perchlorates, where our DFT code's match a calculation with all the electrons."}, "notes": ["A Bader charge is not an oxidation state: in a salt it's usually smaller, and in an alloy it also counts how the atoms share the space.", "Our own script averages the atoms' charges, and gives any maximum of the density on a bond between two like atoms of a non-metal or metalloid to those atoms.", "The values leave out spin–orbit coupling.", "The remaining notes are on the crystal's structure and ground state.", "The gap in r²SCAN+rVV10 is typically 20 to 30% too narrow, by our tests.", "With spin–orbit coupling a gap in r²SCAN+rVV10 is usually too narrow, so it needn't be nearer the real one than the gap without."], "structure": {"cell": {"a": 6.33, "b": 6.549, "c": 16.398}, "sites": [["Tl", "4a", 0.0364, -0.0023, 0.0344], ["Y", "4a", 0.2095, 0.9812, 0.7751], ["Si", "4a", 0.2103, 0.4828, 0.1609], ["S", "4a", 0.053, 0.982, 0.4167], ["S", "4a", 0.0673, 0.7531, 0.6388], ["S", "4a", 0.1042, 0.2491, 0.6476], ["S", "4a", 0.11, 0.4314, 0.2832]], "relaxed_in": "r²SCAN+rVV10", "starting_structure": "a guess, made by putting other elements into another crystal's structure, and relaxing or resizing it with learned potentials"}, "values": {"mean_charges_e": {"Tl": 0.71, "Y": 2.05, "Si": 2.71, "S": -1.37}, "mean_basin_volumes_Å3": {"Tl": 31.5, "Y": 14.6, "Si": 5.3, "S": 29.6}}, "ground_state": {"method": "r²SCAN+rVV10", "program": "our DFT code", "energy_above_hull_meV_per_atom": 0, "magnetic_order": "none"}, "run_times": {"this_property": ["Our DFT code, r²SCAN+rVV10 single point with Bader charges (28 atoms, 60 k-points): 42 s on 16 vCPUs (Intel Xeon)."]}}